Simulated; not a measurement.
{"formula": "ScZrCd6", "space_group": "P-6m2", "property": "Bader charges", "method": {"name": "r²SCAN, with Bader's analysis of the density", "program": "our DFT code", "known_error": "In our tests on over 100 crystals, our DFT code's and VASP's mean charges of an element differed by 0.01 e in the median, and by about 0.3 e at most, in perchlorates, where our DFT code's match a calculation with all the electrons."}, "notes": ["A Bader charge is not an oxidation state: in a salt it's usually smaller, and in an alloy it also counts how the atoms share the space.", "Our own script averages the atoms' charges, and gives any maximum of the density on a bond between two like atoms of a non-metal or metalloid to those atoms.", "Electrons between the atoms, as in an electride, count as an atom's unless the density has a maximum there."], "values": {"mean_charges_e": {"Sc": 1.44, "Zr": 1.27, "Cd": -0.45}, "mean_basin_volumes_Å3": {"Sc": 12.9, "Zr": 17.4, "Cd": 22.9}}, "structure": {"cell": {"a": 6.314, "c": 4.858}, "sites": [["Sc", "1a", 0, 0, 0], ["Zr", "1d", "1/3", "2/3", 0.5], ["Cd", "3j", 0.5006, 0.4994, 0], ["Cd", "3k", 0.8334, 0.1666, 0.5]], "relaxed_in": "r²SCAN", "starting_structure": "a guess, made by putting other elements into another crystal's structure, and relaxing or resizing it with learned potentials"}, "ground_state": {"method": "r²SCAN", "program": "our DFT code", "energy_above_hull_meV_per_atom": 3, "magnetic_order": "none"}, "notes_on_the_results": {"notes": ["The remaining notes are on the crystal's structure and ground state.", "The crystal's relaxation began in space group Amm2 with 8 atoms in the primitive cell, and ended within 0.03 Å of the higher symmetry of space group P-6m2."]}, "run_times": {"this_property": ["Our DFT code, r²SCAN single point with Bader charges (8 atoms, 480 k-points): 34 s on 16 vCPUs (Intel Xeon)."]}}